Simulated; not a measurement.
{"material": "Pm-3m ZrIr₃(111) on P-3m1 HfS₂(0001)", "family": "metals on semiconductors and insulators", "design": {"substrate": "HfS2", "film": "ZrIr3", "fit": 1}, "method": "One abrupt interface between two stoichiometric slabs in vacuum, at 0 K, with the film strained to the substrate. Indices are on the axes of each space group's standard setting. Each crystal was relaxed beforehand in r²SCAN+rVV10 in VASP. The learned potential PET-MAD ranked its faces and endings, and with D3 chose the arrangement, and but for magnetic metals and some other magnets set the film's thinning and inner displacements and each slab's far face, which DFT holds as they are. r²SCAN+rVV10 in our DFT code (PAW, 480 eV, dipole correction) relaxed up to 6 Å on each side of the interface, and the same atoms of each slab alone, for up to three pairs of endings. The values are those of the pair with the highest work of separation less the cost of its two cuts, which is the potential's less what the bare slabs gain in DFT. Band edges are those of the unstrained bulk crystals in HSE06, plus any spin–orbit shift from r²SCAN in VASP, lined up by the atoms' potentials in each slab's middle, and followed to the interface along any field there.", "check_against_measurements": {"summary": "The barriers were compared with published measurements on 249 pairs, whatever face was measured and with a pair's two barriers related by its measured gap, and were 0.45 eV off for electrons and 0.53 for holes (root mean square), with the largest misses on wide gaps. Their differences between two substrates under one metal beat predicting none, though for electrons only narrowly without the gaps of over 5 eV, but those between two metals on one substrate didn't: they were 0.44 eV off against 0.38, though 70% of those measured at 0.2 eV or more had the right sign. The works were compared with those of 62 pairs, mostly from liquid drops on ceramics or glass and then raised by 28% (the median by which the solid metals' calculated surface energies exceed their liquids' measured surface tensions), and were 0.76 J/m² too high on average, most of all on nitrides, SiC and diamond, and their differences were worse than predicting none (1.04 against 0.54 J/m²). The dipole is unchecked. Where two metals' barriers were calculated to differ by 0.65 eV or more, the measured difference was typically a third of that, so a ranking of metals is the calculation's, and may not hold in real contacts. The 25 electron barriers that were calculated at 0.6 eV or less, with 1.5 eV or more for holes, were 0.5 eV too low on average. About a fifth of the library was added after this comparison: most of its magnets, ordered alloys and semimetals, every crystal of over 24 atoms, and those with Pr, Nd or a noble gas. Eleven electron barriers with those metals, seven of them Cr's, were then 0.77 eV off, or 0.43 without Cr on BN, which was 2.2 eV too low. Three more were stopped unfinished.", "properties": {"electron barrier": {"bar": "missed, with an error in a change of substrate of 0.63 eV, against a bar of 0.40 and 1.31 for predicting no change", "least_change_taken_as_resolved": "0.65 eV"}, "hole barrier": {"bar": "missed, with an error in a change of substrate of 0.80 eV, against a bar of 0.40 and 1.71 for predicting no change", "least_change_taken_as_resolved": "0.8 eV"}}, "failed": {"a barrier's change between two metals on one substrate": "an error of 0.44 eV, against a bar of 0.40 and 0.38 for predicting no change", "work of separation": "an error in a change of 1.04 J/m², against a bar of 0.45 and 0.54 for predicting no change"}}, "known_limit": "Against measurements of liquid metals on crystals with a gap, this method's works of separation did worse than predicting no change. They are those of ideal, clean faces, and can be many times the measured ones, above all on diamond, SiC and nitrides.", "warnings": ["Nothing tests how far the two crystals would react in time, or whether this interface could be grown. Other faces, endings or oxygen contents can give very different values."], "caution": "Some of these results are doubtful; see the notes after them.", "substrate": {"formula": "HfS2", "space_group": "P-3m1", "lattice_lengths_A": [3.63, 3.63, 5.885], "face": "(0001)", "cells_in_the_ending": 1, "outer_planes_before_relaxing": "S, Hf at 1.4 Å, S at 2.9 Å", "on_the_relaxed_bare_face": "each element's outermost atom lies at a depth of 0.0 Å for S and 1.4 Å for Hf", "hse06_gap_eV": 1.85, "r2scan_rvv10_gap_without_spin_orbit_coupling_eV": 1.33, "spin_orbit_coupling_included": true, "bare_ionisation_energy_eV": 6.81, "bare_electron_affinity_eV": 4.96}, "film": {"formula": "ZrIr3", "space_group": "Pm-3m", "lattice_lengths_A": [3.943, 3.943, 3.943], "face": "(111)", "cells_in_the_ending": 1, "outer_planes_before_relaxing": "ZrIr₃, ZrIr₃ at 2.3 Å", "on_the_relaxed_bare_face": "each element's outermost atom lies at a depth of 0.0 Å for Zr and 0.1 Å for Ir", "note": "The lattice lengths are the unstrained crystal's, and the bare levels the strained film's.", "bare_work_function_eV": 4.83}, "fit": "3 cells of ZrIr₃(111) on 7 of HfS₂(0001), with [1-21] along [5-4-10], in 79.9 Å² and 156 atoms; the film is strained by −0.6% and −0.6% in the plane and +0.4% along its normal", "values": {"electron_barrier_eV": 0.24, "hole_barrier_eV": 1.6, "work_of_separation_J_per_m2": 1.48, "shortest_distance_across_A": 2.3, "interface_dipole_eV": -0.37}, "standard_errors": {"electron_barrier_eV": 0.2, "hole_barrier_eV": 0.2, "interface_dipole_eV": 0.2}, "definitions": {"electron_barrier_eV": "The substrate's conduction edge less the Fermi level.", "hole_barrier_eV": "The Fermi level less the substrate's valence edge.", "work_of_separation_J_per_m2": "The energy to part the interface into two relaxed slabs, with the film still strained.", "shortest_distance_across_A": "The shortest distance between an atom of the substrate and one of the film.", "interface_dipole_eV": "How far joining raises the film's levels against the substrate's, from where a common vacuum level puts them.", "standard_errors": "Rough allowances for tied endings, a field in a slab, charge in r²SCAN's bands or a semimetal's gap on the k-mesh. They aren't statistical, and leave out the method's own error."}, "search": ["the learned potential PET-MAD, with D3's dispersion, relaxed 32 placings, and has a work of separation of 1.80 J/m² for this one", "HfS₂ ends, before relaxing and in one cell of its face, in S, Hf at 1.4 Å, S at 2.9 Å", "ZrIr₃ ends, before relaxing and in one cell of its face, in ZrIr₃, ZrIr₃ at 2.3 Å"], "other_endings": [], "bonding": "shortest distance across 2.30 Å (Ir–S, the film's atom first); contacts within 1.17 times their covalent radii and 0.7 Å of both atoms' shortest: Ir–S 11.3 per nm² at 2.30–2.60 Å, Zr–S 5.0 per nm² at 2.54–2.87 Å", "structure": {"cell_A": [[-1.815, 9.431, 0.0], [-7.26, -6.287, 0.0], [0.0, 0.0, 48.0]], "symbols": "S Hf S S Hf S S Hf S S Hf S S Hf S S Hf S S Hf S S Hf S S Hf S S Hf S S Hf S S Hf S S Hf S S Hf S S Hf S S Hf S S Hf S S Hf S S Hf S S Hf S S Hf S S Hf S S Hf S S Hf S S Hf S S Hf S S Hf S S Hf S Zr Ir Ir Ir Zr Ir Ir Ir Zr Ir Ir Ir Zr Ir Ir Ir Zr Ir Ir Ir Zr Ir Ir Ir Zr Ir Ir Ir Zr Ir Ir Ir Zr Ir Ir Ir Zr Ir Ir Ir Zr Ir Ir Ir Zr Ir Ir Ir Zr Ir Ir Ir Zr Ir Ir Ir Zr Ir Ir Ir Zr Ir Ir Ir Zr Ir Ir Ir Zr Ir Ir Ir", "substrate_atoms": 84, "positions_from_the_learned_potential_A": [[-3.63, -2.1, 7.01], [-5.45, -3.16, 8.45], [-5.45, -1.06, 9.89], [-3.63, -2.1, 12.9], [-5.44, -3.14, 14.33], [-5.44, -1.05, 15.77], [-3.63, -2.1, 18.78], [-5.44, -3.14, 20.22], [-5.44, -1.05, 21.65], [-3.72, -2.17, 24.45], [-5.49, -3.12, 26.07], [-5.26, -1.0, 27.41], [-5.45, 1.04, 7.01], [-7.27, -0.01, 8.45], [-7.26, 2.09, 9.89], [-5.44, 1.05, 12.9], [-7.26, 0.0, 14.33], [-7.26, 2.1, 15.77], [-5.44, 1.05, 18.78], [-7.26, 0.0, 20.22], [-7.26, 2.1, 21.65], [-5.61, 1.11, 24.54], [-7.23, 0.06, 26.21], [-7.17, 2.21, 27.65], [-1.82, 1.04, 7.01], [-3.64, -0.01, 8.45], [-3.63, 2.09, 9.89], [-1.81, 1.05, 12.9], [-3.63, 0.0, 14.33], [-3.63, 2.1, 15.77], [-1.81, 1.05, 18.78], [-3.63, 0.0, 20.22], [-3.63, 2.1, 21.65], [-1.69, 1.25, 24.7], [-3.67, 0.05, 25.63], [-3.8, 1.91, 27.41], [-3.63, 4.18, 7.01], [-5.45, 3.13, 8.45], [-5.45, 5.23, 9.89], [-3.63, 4.19, 12.9], [-5.44, 3.14, 14.33], [-5.44, 5.24, 15.77], [-3.63, 4.19, 18.78], [-5.44, 3.14, 20.22], [-5.44, 5.24, 21.65], [-3.5, 4.08, 24.67], [-5.46, 3.2, 25.98], [-5.29, 5.34, 27.45], [-7.26, 4.18, 7.01], [-1.82, 9.42, 8.45], [-7.26, -4.2, 9.89], [-7.26, 4.19, 12.9], [0.0, 0.0, 14.33], [-7.26, -4.19, 15.77], [-7.26, 4.19, 18.78], [0.0, 0.0, 20.22], [-7.26, -4.19, 21.65], [-7.3, 4.24, 24.63], [-7.23, -6.23, 26.14], [-7.11, -4.18, 27.73], [-7.26, -2.1, 7.01], [-1.82, 3.13, 8.45], [-1.82, 5.23, 9.89], [-7.26, -2.1, 12.9], [-1.81, 3.14, 14.33], [-1.81, 5.24, 15.77], [-7.26, -2.1, 18.78], [-1.81, 3.14, 20.22], [-1.81, 5.24, 21.65], [-7.37, -2.05, 24.83], [-1.8, 3.15, 26.44], [-1.99, 5.46, 27.62], [-1.82, 7.33, 7.01], [-3.64, 6.27, 8.45], [-1.82, -1.06, 9.89], [-1.81, 7.33, 12.9], [-3.63, 6.29, 14.33], [-1.81, -1.05, 15.77], [-1.81, 7.33, 18.78], [-3.63, 6.29, 20.22], [-1.81, -1.05, 21.65], [-1.69, 7.42, 24.65], [-3.62, 6.3, 25.73], [-1.96, -1.04, 27.16], [-8.13, 1.42, 40.99], [-4.5, 4.57, 40.98], [-3.59, 7.18, 40.98], [-1.78, 5.09, 40.98], [-3.3, 5.62, 38.78], [-6.93, 2.47, 38.76], [-7.83, -0.15, 38.76], [-2.38, 8.23, 38.76], [-2.09, -0.67, 36.48], [-2.09, 6.66, 36.48], [-8.44, 3.0, 36.48], [-4.81, 6.14, 36.48], [-8.14, 1.43, 34.21], [-4.5, 4.57, 34.2], [-3.59, 7.19, 34.2], [-1.78, 5.09, 34.19], [-3.3, 5.62, 31.95], [-6.92, 2.47, 31.9], [-7.82, -0.16, 31.9], [-2.39, 8.24, 31.91], [-2.09, -0.69, 29.69], [-2.09, 6.65, 29.72], [-8.44, 2.94, 29.65], [-4.86, 6.13, 29.7], [-2.69, 2.47, 40.99], [-6.32, -0.67, 40.98], [-5.41, 1.94, 40.98], [-3.6, -0.15, 40.98], [-5.11, 0.38, 38.78], [-1.49, 3.52, 38.76], [-2.39, 0.9, 38.76], [-4.2, 2.99, 38.76], [-5.72, 3.52, 36.48], [-3.9, 1.42, 36.48], [-2.99, 4.04, 36.48], [-6.62, 0.9, 36.48], [-2.69, 2.47, 34.21], [-6.32, -0.67, 34.19], [-5.41, 1.95, 34.19], [-3.59, -0.15, 34.2], [-5.11, 0.38, 31.93], [-1.47, 3.52, 31.9], [-2.39, 0.89, 31.92], [-4.21, 3.0, 31.9], [-5.69, 3.53, 29.63], [-3.86, 1.47, 29.69], [-2.98, 4.06, 29.73], [-6.66, 0.91, 29.68], [-4.5, -2.77, 40.99], [-0.87, 0.37, 40.98], [-7.22, -3.3, 40.98], [-7.23, 4.04, 40.98], [-6.93, -4.86, 38.78], [-3.3, -1.72, 38.76], [-6.02, 5.09, 38.76], [-6.01, -2.25, 38.76], [-7.53, -1.72, 36.48], [-5.72, -3.82, 36.48], [-4.81, -1.2, 36.48], [-1.18, 1.95, 36.48], [-4.51, -2.77, 34.21], [-0.87, 0.38, 34.2], [-7.23, -3.29, 34.19], [-7.22, 4.04, 34.18], [-6.93, -4.87, 31.91], [-3.29, -1.72, 31.91], [-6.02, 5.08, 31.9], [-6.01, -2.24, 31.91], [-7.5, -1.71, 29.66], [-5.72, -3.82, 29.68], [-4.81, -1.2, 29.68], [-1.2, 1.96, 29.63]], "relaxed_positions_A": [[-3.63, -2.1, 7.01], [-5.45, -3.16, 8.45], [-5.45, -1.06, 9.89], [-3.63, -2.1, 12.9], [-5.44, -3.14, 14.33], [-5.44, -1.05, 15.77], [-3.63, -2.1, 18.78], [-5.44, -3.14, 20.22], [-5.44, -1.05, 21.65], [-3.74, -2.13, 24.46], [-5.53, -3.1, 26.06], [-5.3, -1.0, 27.45], [-5.45, 1.04, 7.01], [-7.27, -0.01, 8.45], [-7.26, 2.09, 9.89], [-5.44, 1.05, 12.9], [-7.26, 0.0, 14.33], [-7.26, 2.1, 15.77], [-5.44, 1.05, 18.78], [-7.26, 0.0, 20.22], [-7.26, 2.1, 21.65], [-5.64, 1.09, 24.56], [-7.27, 0.06, 26.25], [-7.14, 2.22, 27.67], [-1.82, 1.04, 7.01], [-3.64, -0.01, 8.45], [-3.63, 2.09, 9.89], [-1.81, 1.05, 12.9], [-3.63, 0.0, 14.33], [-3.63, 2.1, 15.77], [-1.81, 1.05, 18.78], [-3.63, 0.0, 20.22], [-3.63, 2.1, 21.65], [-1.72, 1.24, 24.77], [-3.69, 0.08, 25.71], [-3.83, 1.98, 27.44], [-3.63, 4.18, 7.01], [-5.45, 3.13, 8.45], [-5.45, 5.23, 9.89], [-3.63, 4.19, 12.9], [-5.44, 3.14, 14.33], [-5.44, 5.24, 15.77], [-3.63, 4.19, 18.78], [-5.44, 3.14, 20.22], [-5.44, 5.24, 21.65], [-3.51, 4.09, 24.66], [-5.47, 3.21, 25.94], [-5.34, 5.33, 27.43], [-7.26, 4.18, 7.01], [-1.82, 9.42, 8.45], [-7.26, -4.2, 9.89], [-7.26, 4.19, 12.9], [0.0, 0.0, 14.33], [-7.26, -4.19, 15.77], [-7.26, 4.19, 18.78], [0.0, 0.0, 20.22], [-7.26, -4.19, 21.65], [-7.37, 4.22, 24.67], [-7.27, -6.19, 26.3], [-7.07, -4.09, 27.78], [-7.26, -2.1, 7.01], [-1.82, 3.13, 8.45], [-1.82, 5.23, 9.89], [-7.26, -2.1, 12.9], [-1.81, 3.14, 14.33], [-1.81, 5.24, 15.77], [-7.26, -2.1, 18.78], [-1.81, 3.14, 20.22], [-1.81, 5.24, 21.65], [-7.39, -2.02, 24.82], [-1.79, 3.17, 26.47], [-2.02, 5.42, 27.69], [-1.82, 7.33, 7.01], [-3.64, 6.27, 8.45], [-1.82, -1.06, 9.89], [-1.81, 7.33, 12.9], [-3.63, 6.29, 14.33], [-1.81, -1.05, 15.77], [-1.81, 7.33, 18.78], [-3.63, 6.29, 20.22], [-1.81, -1.05, 21.65], [-1.74, 7.45, 24.74], [-3.67, 6.29, 25.75], [-2.02, -1.08, 27.2], [-8.11, 1.41, 40.99], [-4.48, 4.55, 40.98], [-3.57, 7.17, 40.99], [-1.76, 5.08, 40.98], [-3.27, 5.61, 38.78], [-6.9, 2.46, 38.77], [-7.81, -0.16, 38.77], [-2.36, 8.22, 38.77], [-2.06, -0.68, 36.48], [-2.06, 6.65, 36.48], [-8.41, 2.98, 36.48], [-4.78, 6.13, 36.48], [-8.11, 1.41, 34.21], [-4.48, 4.56, 34.2], [-3.57, 7.18, 34.21], [-1.75, 5.07, 34.19], [-3.28, 5.61, 31.93], [-6.89, 2.48, 31.9], [-7.8, -0.18, 31.9], [-2.37, 8.23, 31.91], [-2.09, -0.7, 29.71], [-2.08, 6.66, 29.73], [-8.44, 2.94, 29.64], [-4.84, 6.11, 29.7], [-2.66, 2.46, 40.99], [-6.29, -0.69, 40.98], [-5.38, 1.93, 40.99], [-3.57, -0.16, 40.98], [-5.09, 0.37, 38.78], [-1.46, 3.5, 38.77], [-2.36, 0.89, 38.77], [-4.17, 2.98, 38.77], [-5.69, 3.51, 36.48], [-3.88, 1.41, 36.48], [-2.97, 4.03, 36.48], [-6.6, 0.89, 36.48], [-2.67, 2.46, 34.21], [-6.3, -0.68, 34.19], [-5.39, 1.94, 34.2], [-3.57, -0.16, 34.2], [-5.09, 0.38, 31.92], [-1.44, 3.51, 31.89], [-2.36, 0.87, 31.93], [-4.19, 3.0, 31.91], [-5.67, 3.51, 29.63], [-3.84, 1.46, 29.7], [-2.95, 4.05, 29.69], [-6.63, 0.89, 29.66], [-4.48, -2.78, 40.99], [-0.85, 0.36, 40.98], [-7.2, -3.31, 40.99], [-7.2, 4.03, 40.98], [-6.9, -4.87, 38.78], [-3.27, -1.74, 38.77], [-5.99, 5.08, 38.77], [-5.99, -2.26, 38.77], [-7.5, -1.73, 36.48], [-5.69, -3.83, 36.48], [-4.78, -1.21, 36.48], [-1.15, 1.94, 36.48], [-4.48, -2.78, 34.22], [-0.84, 0.37, 34.21], [-7.21, -3.31, 34.19], [-7.2, 4.03, 34.19], [-6.91, -4.88, 31.91], [-3.28, -1.73, 31.92], [-6.0, 5.06, 31.91], [-6.01, -2.25, 31.92], [-7.48, -1.71, 29.64], [-5.68, -3.82, 29.68], [-4.79, -1.21, 29.69], [-1.18, 1.93, 29.61]], "largest_force_eV_per_A": 0.039}, "notes_on_the_results": {"warnings": ["The Fermi level has reached r²SCAN's own conduction band, whose carriers hold it back, so the barriers are less sure. The edges are read just behind the relaxed atoms."]}, "run_times": ["structure search with the learned potential PET-MAD and D3 (156 atoms): 177 s on 16 vCPUs (Intel Xeon).", "r²SCAN+rVV10 potentials and edges of a bulk crystal in our DFT code (3 atoms): 5 s on 16 vCPUs (AMD EPYC).", "HSE06 band edges of a bulk crystal in our DFT code (3 atoms): 8 s on 16 vCPUs (AMD EPYC).", "r²SCAN+rVV10 relaxation of a slab in our DFT code, 3 runs (72 to 156 atoms): 29 to 777 s each on 16 vCPUs (AMD EPYC, Intel Xeon).", "r²SCAN+rVV10 single point of a slab in our DFT code (156 atoms): 342 s on 60 vCPUs (AMD EPYC).", "r²SCAN+rVV10 single point of a slab in our DFT code, 2 runs (72 to 84 atoms): 191 to 218 s each on 16 vCPUs (Intel Xeon)."]}